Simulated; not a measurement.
{"material": "Pmc2₁ ScAlN₂(010) [wurtzite (10-10)] on P4/mbm RbAlF₄(001)", "family": "junctions of semiconductors and insulators", "design": {"substrate": "RbAlF4", "film": "ScAlN2", "fit": 1}, "method": "One abrupt interface between two stoichiometric slabs in vacuum, at 0 K, with the film strained to the substrate. Indices are on the axes of each space group's standard setting. Each crystal was relaxed beforehand in r²SCAN+rVV10 in VASP. The learned potential PET-MAD ranked its faces and endings, and with D3 chose the arrangement, and but for magnetic metals and some other magnets set the film's thinning and inner displacements and each slab's far face, which DFT holds as they are. r²SCAN+rVV10 in our DFT code (PAW, 480 eV, dipole correction) relaxed up to 6 Å on each side of the interface, and the same atoms of each slab alone, for up to three pairs of endings. The values are those of the pair with the highest work of separation less the cost of its two cuts, which is the potential's less what the bare slabs gain in DFT. Band edges are those of the unstrained bulk crystals in HSE06, plus any spin–orbit shift from r²SCAN in VASP, lined up by the atoms' potentials in each slab's middle, and followed to the interface along any field there.", "check_against_measurements": {"summary": "The valence offsets were compared with published measurements on 103 pairs, whatever face was measured, and the conduction offsets on 40, many of them derived from measured gaps. They were 0.91 and 0.93 eV off (root mean square). Half of the valence offsets were within 0.38 eV, but 19 missed by over 1 eV, and the worst by 3.9 eV. Sorted afterwards, those with a face that is said to be made neutral by a partly filled plane, or with a warning of a field, did no better than predicting no change, and those with a gap of over 6 eV were about 1.2 eV off. The work and the dipole are unchecked. About a fifth of the library was added after this comparison: most of its magnets, ordered alloys and semimetals, every crystal of over 24 atoms, and those with Pr, Nd or a noble gas.", "properties": {"valence offset": {"bar": "missed, with a mean error in a change of 0.92 eV, against a bar of 0.35 and 1.76 for predicting no change", "least_change_taken_as_resolved": "0.95 eV"}, "conduction offset": {"bar": "missed, with a mean error in a change of 0.70 eV, against a bar of 0.35 and 1.42 for predicting no change", "least_change_taken_as_resolved": "0.95 eV"}}}, "warnings": ["Under this face, ScAlN₂'s ordered cell has planes with unlike shares of Sc and Al, where a random alloy's are alike. So its bare levels and the values belong to this ordering and ending, and needn't be the alloy's.", "ScAlN₂ is a small ordered cell, which stands for a crystal whose mixed atoms are usually disordered. Its gap and band edges may differ from a random one's by a few tenths of an eV.", "Nothing tests how far the two crystals would react in time, or whether this interface could be grown. Other faces, endings or oxygen contents can give very different values."], "caution": "Some of these results are doubtful; see the notes after them.", "substrate": {"formula": "RbAlF4", "space_group": "P4/mbm", "lattice_lengths_A": [5.074, 5.074, 6.233], "face": "(001)", "cells_in_the_ending": 1, "outer_planes_before_relaxing": "Rb, F₂ at 1.4 Å (the cut goes through a plane of Rb₂, and leaves it partly filled, with Rb)", "on_the_relaxed_bare_face": "each element's outermost atom lies at a depth of 0.0 Å for Rb, 0.8 Å for F and 2.6 Å for Al", "hse06_gap_eV": 9.66, "r2scan_rvv10_gap_without_spin_orbit_coupling_eV": 8.23, "spin_orbit_coupling_included": true, "bare_ionisation_energy_eV": 7.4, "bare_electron_affinity_eV": -2.26}, "film": {"formula": "ScAlN2", "space_group": "Pmc2_1", "lattice_lengths_A": [3.322, 5.916, 4.934], "face": "(010)", "cells_in_the_ending": 1, "outer_planes_before_relaxing": "ScN, AlN at 1.0 Å, AlN at 2.8 Å", "on_the_relaxed_bare_face": "each element's outermost atom lies at a depth of 0.0 Å for Sc, 0.0 Å for N and 0.8 Å for Al", "note": "The lattice lengths are the unstrained crystal's, and the bare levels the strained film's.", "hse06_gap_eV": 4.21, "r2scan_rvv10_gap_without_spin_orbit_coupling_eV": 3.37, "spin_orbit_coupling_included": false, "bare_ionisation_energy_eV": 4.57, "bare_electron_affinity_eV": 0.36}, "fit": "3 cells of ScAlN₂(010) on 2 of RbAlF₄(001), with [001] along [100], in 51.5 Å² and 168 atoms; the film is strained by +2.9% and +1.8% in the plane and −2.3% along its normal", "values": {"valence_offset_eV": 4.38, "conduction_offset_eV": -1.07, "work_of_separation_J_per_m2": 0.38, "shortest_distance_across_A": 2.77, "interface_dipole_eV": 1.56, "alignment": "straddling (type I), with the lower conduction edge in ScAlN₂ and the higher valence edge in ScAlN₂"}, "standard_errors": {}, "definitions": {"valence_offset_eV": "The film's valence edge less the substrate's.", "conduction_offset_eV": "The film's conduction edge less the substrate's.", "work_of_separation_J_per_m2": "The energy to part the interface into two relaxed slabs, with the film still strained.", "shortest_distance_across_A": "The shortest distance between an atom of the substrate and one of the film.", "interface_dipole_eV": "How far joining raises the film's levels against the substrate's, from where a common vacuum level puts them."}, "search": ["the learned potential PET-MAD, with D3's dispersion, relaxed 32 placings, and has a work of separation of 0.42 J/m² for this one", "RbAlF₄ ends, before relaxing and in one cell of its face, in Rb, F₂ at 1.4 Å (the cut goes through a plane of Rb₂, and leaves it partly filled, with Rb)", "ScAlN₂ ends, before relaxing and in one cell of its face, in ScN, AlN at 1.0 Å, AlN at 2.8 Å", "ScAlN₂'s indices are on its ordered cell's axes, and its (010) is the (10-10) face of its parent wurtzite"], "other_endings": [], "bonding": "shortest distance across 2.77 Å (N–Rb, the film's atom first); contacts within 1.17 times their covalent radii and 0.7 Å of both atoms' shortest: N–Rb 5.8 per nm² at 2.77–3.32 Å, Al–Rb 1.9 per nm² at 3.29 Å, Sc–Rb 3.9 per nm² at 3.39–3.49 Å", "structure": {"cell_A": [[5.074, 0.0, 0.0], [0.0, 10.149, 0.0], [0.0, 0.0, 53.76]], "symbols": "Rb F F Al Al F F F F F F Rb Rb F F Al Al F F F F F F Rb Rb F F Al Al F F F F F F Rb Rb F F Al Al F F F F F F Rb Rb F F Al Al F F F F F F Rb Rb F F Al Al F F F F F F Rb Sc N Al N N Al N Sc Sc N Al N N Al N Sc Sc N Al N N Al N Sc Sc N Al N N Al N Sc Sc N Al N N Al N Sc Sc N Al N N Al N Sc Sc N Al N N Al N Sc Sc N Al N N Al N Sc Sc N Al N N Al N Sc Sc N Al N N Al N Sc Sc N Al N N Al N Sc Sc N Al N N Al N Sc", "substrate_atoms": 72, "positions_from_the_learned_potential_A": [[5.07, 2.53, 6.54], [5.06, 10.14, 7.34], [2.53, 2.54, 7.34], [5.07, 10.15, 9.1], [2.53, 2.54, 9.1], [4.05, 1.52, 9.1], [1.01, 3.55, 9.1], [3.56, 4.04, 9.11], [1.5, 1.03, 9.1], [5.07, 0.0, 10.87], [2.53, 2.53, 10.87], [0.0, 2.54, 12.25], [2.54, 0.0, 12.25], [0.0, 0.0, 13.61], [2.54, 2.54, 13.61], [0.0, 0.0, 15.37], [2.54, 2.54, 15.37], [4.05, 1.52, 15.37], [1.02, 3.56, 15.37], [3.56, 4.05, 15.37], [1.52, 1.02, 15.37], [0.0, 0.0, 17.13], [2.54, 2.54, 17.13], [0.0, 2.54, 18.49], [2.54, 0.0, 18.49], [4.91, 0.1, 19.89], [2.69, 2.46, 19.91], [5.06, 10.11, 21.63], [2.5, 2.51, 21.66], [3.99, 1.43, 21.88], [1.01, 3.54, 21.41], [3.57, 3.99, 21.73], [1.48, 0.99, 21.57], [0.15, 9.99, 23.42], [2.25, 2.59, 23.39], [2.69, 0.0, 24.01], [5.07, 7.61, 6.54], [5.06, 5.07, 7.34], [2.53, 7.61, 7.34], [5.07, 5.07, 9.1], [2.53, 7.61, 9.1], [4.05, 6.59, 9.1], [1.01, 8.63, 9.1], [3.56, 9.12, 9.11], [1.5, 6.1, 9.1], [5.07, 5.08, 10.87], [2.53, 7.61, 10.87], [0.0, 7.61, 12.25], [2.54, 5.07, 12.25], [0.0, 5.07, 13.61], [2.54, 7.61, 13.61], [0.0, 5.07, 15.37], [2.54, 7.61, 15.37], [4.05, 6.59, 15.37], [1.02, 8.63, 15.37], [3.56, 9.13, 15.37], [1.52, 6.1, 15.37], [0.0, 5.07, 17.13], [2.54, 7.61, 17.13], [0.0, 7.61, 18.49], [2.54, 5.07, 18.49], [4.9, 5.16, 19.91], [2.69, 7.5, 19.89], [5.07, 5.02, 21.66], [2.49, 7.57, 21.63], [4.0, 6.5, 21.91], [1.02, 8.63, 21.37], [3.58, 9.04, 21.7], [1.49, 6.04, 21.57], [0.2, 4.88, 23.46], [2.17, 7.65, 23.36], [2.76, 5.19, 24.08], [3.01, 7.35, 47.22], [0.99, 7.34, 47.21], [0.51, 9.04, 46.44], [3.66, 9.04, 46.3], [1.12, 9.04, 44.64], [2.99, 9.04, 44.52], [3.44, 7.34, 43.67], [0.53, 7.35, 43.63], [3.07, 7.34, 41.57], [0.89, 7.34, 41.54], [0.46, 9.03, 40.65], [3.65, 9.03, 40.53], [1.11, 9.03, 38.89], [2.99, 9.03, 38.78], [3.43, 7.34, 37.89], [0.53, 7.34, 37.86], [3.07, 7.34, 35.79], [0.89, 7.34, 35.76], [0.46, 9.03, 34.87], [3.65, 9.03, 34.75], [1.11, 9.03, 33.11], [2.99, 9.03, 33.0], [3.43, 7.34, 32.11], [0.53, 7.34, 32.07], [3.06, 7.34, 30.04], [0.9, 7.34, 29.97], [0.45, 9.02, 29.1], [3.65, 9.02, 29.04], [1.12, 9.02, 27.3], [3.05, 9.01, 27.26], [3.55, 7.34, 26.43], [0.5, 7.35, 26.3], [3.01, 0.58, 47.22], [0.99, 0.58, 47.21], [0.51, 2.27, 46.44], [3.66, 2.27, 46.3], [1.12, 2.27, 44.64], [2.99, 2.27, 44.52], [3.44, 0.58, 43.67], [0.53, 0.58, 43.63], [3.07, 0.58, 41.57], [0.89, 0.58, 41.54], [0.46, 2.26, 40.65], [3.65, 2.27, 40.53], [1.11, 2.27, 38.89], [2.99, 2.26, 38.78], [3.43, 0.58, 37.89], [0.53, 0.58, 37.86], [3.07, 0.58, 35.79], [0.89, 0.58, 35.76], [0.46, 2.26, 34.87], [3.65, 2.27, 34.75], [1.11, 2.27, 33.11], [2.99, 2.26, 33.0], [3.43, 0.58, 32.11], [0.53, 0.58, 32.07], [3.07, 0.58, 30.02], [0.9, 0.58, 29.96], [0.45, 2.28, 29.1], [3.64, 2.28, 29.05], [1.11, 2.29, 27.3], [3.03, 2.29, 27.26], [3.53, 0.58, 26.55], [0.45, 0.58, 26.4], [3.01, 3.96, 47.22], [0.99, 3.96, 47.21], [0.51, 5.65, 46.44], [3.66, 5.65, 46.3], [1.12, 5.65, 44.64], [2.99, 5.65, 44.52], [3.44, 3.96, 43.67], [0.53, 3.96, 43.63], [3.07, 3.96, 41.57], [0.89, 3.96, 41.54], [0.46, 5.65, 40.65], [3.65, 5.65, 40.53], [1.11, 5.65, 38.89], [2.99, 5.65, 38.78], [3.43, 3.96, 37.89], [0.53, 3.96, 37.86], [3.07, 3.96, 35.79], [0.89, 3.96, 35.76], [0.46, 5.65, 34.87], [3.65, 5.65, 34.75], [1.11, 5.65, 33.11], [2.99, 5.65, 33.0], [3.43, 3.96, 32.11], [0.53, 3.96, 32.07], [3.06, 3.97, 30.03], [0.9, 3.97, 29.97], [0.45, 5.65, 29.08], [3.65, 5.66, 29.03], [1.11, 5.65, 27.27], [3.05, 5.67, 27.26], [3.55, 3.97, 26.5], [0.46, 3.95, 26.3]], "relaxed_positions_A": [[5.07, 2.53, 6.54], [5.06, 10.14, 7.34], [2.53, 2.54, 7.34], [5.07, 10.15, 9.1], [2.53, 2.54, 9.1], [4.05, 1.52, 9.1], [1.01, 3.55, 9.1], [3.56, 4.04, 9.11], [1.5, 1.03, 9.1], [5.07, 0.0, 10.87], [2.53, 2.53, 10.87], [0.0, 2.54, 12.25], [2.54, 0.0, 12.25], [0.0, 0.0, 13.61], [2.54, 2.54, 13.61], [0.0, 0.0, 15.37], [2.54, 2.54, 15.37], [4.05, 1.52, 15.37], [1.02, 3.56, 15.37], [3.56, 4.05, 15.37], [1.52, 1.02, 15.37], [0.0, 0.0, 17.13], [2.54, 2.54, 17.13], [0.0, 2.54, 18.49], [2.54, 0.0, 18.49], [4.93, 0.09, 19.85], [2.69, 2.47, 19.87], [5.08, 10.11, 21.6], [2.52, 2.51, 21.62], [4.0, 1.43, 21.82], [1.02, 3.54, 21.37], [3.58, 3.99, 21.69], [1.5, 0.99, 21.52], [0.17, 10.0, 23.37], [2.27, 2.58, 23.35], [2.72, -0.01, 23.99], [5.07, 7.61, 6.54], [5.06, 5.07, 7.34], [2.53, 7.61, 7.34], [5.07, 5.07, 9.1], [2.53, 7.61, 9.1], [4.05, 6.59, 9.1], [1.01, 8.63, 9.1], [3.56, 9.12, 9.11], [1.5, 6.1, 9.1], [5.07, 5.08, 10.87], [2.53, 7.61, 10.87], [0.0, 7.61, 12.25], [2.54, 5.07, 12.25], [0.0, 5.07, 13.61], [2.54, 7.61, 13.61], [0.0, 5.07, 15.37], [2.54, 7.61, 15.37], [4.05, 6.59, 15.37], [1.02, 8.63, 15.37], [3.56, 9.13, 15.37], [1.52, 6.1, 15.37], [0.0, 5.07, 17.13], [2.54, 7.61, 17.13], [0.0, 7.61, 18.49], [2.54, 5.07, 18.49], [4.92, 5.15, 19.87], [2.69, 7.52, 19.85], [5.09, 5.02, 21.62], [2.51, 7.57, 21.59], [4.01, 6.51, 21.85], [1.03, 8.63, 21.33], [3.59, 9.05, 21.65], [1.5, 6.05, 21.51], [0.21, 4.9, 23.4], [2.2, 7.65, 23.31], [2.77, 5.19, 24.06], [3.01, 7.35, 47.28], [0.99, 7.35, 47.27], [0.5, 9.04, 46.49], [3.65, 9.04, 46.36], [1.11, 9.04, 44.69], [2.99, 9.04, 44.58], [3.43, 7.35, 43.72], [0.53, 7.35, 43.69], [3.06, 7.34, 41.63], [0.89, 7.35, 41.59], [0.45, 9.03, 40.71], [3.64, 9.04, 40.59], [1.1, 9.03, 38.95], [2.99, 9.03, 38.83], [3.43, 7.35, 37.95], [0.52, 7.34, 37.91], [3.06, 7.34, 35.85], [0.89, 7.35, 35.81], [0.45, 9.03, 34.92], [3.64, 9.04, 34.81], [1.1, 9.03, 33.17], [2.99, 9.03, 33.05], [3.43, 7.35, 32.16], [0.52, 7.34, 32.13], [3.06, 7.34, 30.09], [0.9, 7.34, 30.02], [0.44, 9.03, 29.15], [3.63, 9.02, 29.08], [1.09, 9.02, 27.35], [3.02, 9.01, 27.31], [3.54, 7.34, 26.48], [0.48, 7.35, 26.35], [3.01, 0.58, 47.28], [0.99, 0.58, 47.27], [0.5, 2.27, 46.49], [3.65, 2.27, 46.36], [1.11, 2.27, 44.69], [2.99, 2.27, 44.58], [3.43, 0.58, 43.72], [0.53, 0.58, 43.69], [3.06, 0.58, 41.63], [0.89, 0.58, 41.59], [0.45, 2.27, 40.71], [3.64, 2.27, 40.59], [1.1, 2.27, 38.95], [2.99, 2.27, 38.83], [3.43, 0.58, 37.95], [0.52, 0.58, 37.91], [3.06, 0.58, 35.85], [0.89, 0.58, 35.81], [0.45, 2.27, 34.92], [3.64, 2.27, 34.81], [1.1, 2.27, 33.17], [2.99, 2.27, 33.05], [3.43, 0.58, 32.16], [0.52, 0.58, 32.13], [3.06, 0.58, 30.07], [0.89, 0.58, 30.02], [0.43, 2.28, 29.16], [3.62, 2.28, 29.09], [1.08, 2.28, 27.36], [3.01, 2.28, 27.3], [3.53, 0.58, 26.58], [0.44, 0.58, 26.42], [3.01, 3.96, 47.28], [0.99, 3.96, 47.27], [0.5, 5.65, 46.49], [3.65, 5.66, 46.36], [1.11, 5.66, 44.69], [2.99, 5.66, 44.58], [3.43, 3.96, 43.72], [0.53, 3.97, 43.69], [3.06, 3.96, 41.63], [0.89, 3.96, 41.59], [0.45, 5.65, 40.71], [3.64, 5.65, 40.59], [1.1, 5.65, 38.95], [2.99, 5.65, 38.83], [3.43, 3.96, 37.95], [0.52, 3.96, 37.91], [3.06, 3.96, 35.85], [0.89, 3.96, 35.81], [0.45, 5.65, 34.92], [3.64, 5.65, 34.81], [1.1, 5.65, 33.17], [2.99, 5.65, 33.05], [3.43, 3.96, 32.16], [0.52, 3.96, 32.13], [3.06, 3.97, 30.08], [0.9, 3.97, 30.02], [0.44, 5.65, 29.14], [3.63, 5.66, 29.08], [1.09, 5.66, 27.33], [3.03, 5.66, 27.31], [3.53, 3.97, 26.54], [0.45, 3.95, 26.36]], "largest_force_eV_per_A": 0.04}, "notes_on_the_results": {"warnings": ["RbAlF₄'s bare levels, and so the dipole, are those of its partly filled plane, and may be far from a real surface's. So may the line-up, where the crystals hardly bond."]}, "run_times": ["structure search with the learned potential PET-MAD and D3 (168 atoms): 392 s on 16 vCPUs (AMD EPYC).", "r²SCAN+rVV10 potentials and edges of a bulk crystal in our DFT code, 2 runs (8 to 12 atoms): 4 to 7 s each on 16 vCPUs (AMD EPYC).", "HSE06 band edges of a bulk crystal in our DFT code, 2 runs (8 to 12 atoms): 5 to 9 s each on 16 vCPUs (AMD EPYC).", "r²SCAN+rVV10 relaxation of a slab in our DFT code, 3 runs (72 to 168 atoms): 39 to 331 s each on 16 vCPUs (AMD EPYC).", "r²SCAN+rVV10 single point of a slab in our DFT code, 3 runs (72 to 168 atoms): 16 to 222 s each on 16 vCPUs (AMD EPYC, Intel Xeon)."]}